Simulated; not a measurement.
{"film": "amorphous In–Ga–Zn oxide (In:Ga:Zn = 3:2:1)", "defect": "an added N₂ molecule", "series": "N₂ molecules in amorphous In–Ga–Zn oxide (In:Ga:Zn = 3:2:1), from site to site", "method": "Plane-wave PAW DFT in our DFT code, at the one k-point (¼, ¼, ¼) and at the film's own fixed lattice. r²SCAN found the structures, with the middle of a smooth cutoff at 330 eV in the searches and then at 540 eV. HSE06, DD-PBE0 and HISS are single points at those structures, at 510 eV. DD-PBE0 has 1/ε∞ = 0.267 of exact exchange, by the film's calculated ε∞, and HISS is a double range-separated hybrid. An even number of electrons was relaxed without spin, and then tested for a lower magnetic state in r²SCAN, but not in the hybrids. \"HSE06, relaxed\" is no single point, but has each structure converged again in HSE06. At each charge DFT relaxed starting structures about the site. Where a first round of those gave a form of the wanted sort, with an even number of electrons, a learned potential proposed more. The lowest form of that sort was taken, which needn't be the lowest in the cell. Where hops were searched, it then settled, step by step, into any lower minimum that it reaches with its charge kept, either over less than 0.2 eV or, if that minimum is no hop away, by a way no higher than its lowest hop. The film wasn't annealed about it. Only whole, neutral N₂ was searched. The first starts lay within about 3.5 Å of the chosen O, and were followed wherever they relaxed to. No dispersion correction was added, which would lower a molecule's energy in the film. Its turning and rattling are treated as harmonic vibrations, which is crude in a wide void. A formation energy counts from the free molecule at rest. The edges are from a 2×2×2 mesh through Γ. Electrons that spread over more than a quarter of the atoms are the band's, and give no value. Atoms' charges and spins, lengths and harmonic wavenumbers are r²SCAN's, the last with all but the defect's own atoms held. A free energy adds the ideal gases, those atoms' modes and an O₂'s spin states, less the chosen O's three modes for each O of the film that those atoms include or replace, and no other change in the film's vibrations or edges. To see whether the glass itself had relaxed, each of r²SCAN's forms was undone and relaxed, which can miss a gain. A form one hop away wasn't, and may include one. It's the end of a hop that was recorded, and others may end lower. In, Ga and Zn count as bonded to O, F or N within 2.65, 2.35 and 2.5 Å, and to Cl within 0.35 more. Two anions are bonded within 2.1 Å, or 2.3 with Cl. A metal's count of O leaves out an added O₂. Its bond to O is broken or made if it passes that length by 0.15 Å on both sides. Coordinates are in Å from the middle of the defect's anions, or from the O that has most of a lone hole, as are a form's distances to the chosen site and to other forms. The film's change leaves out any atom that is added or taken out, with its bonds.", "film's_making": "The film is modelled by 8 cubic, periodic and stoichiometric cells of 174 atoms, with no surface and no hydrogen of their own. A learned potential cooled each from a melt, at 10 K/ps from 1,900 to 700 K, at no pressure. r²SCAN relaxed the cells to zero pressure, though a cube keeps a shear stress of about 1 GPa, and aged them: it put a vacancy (neutral, and +2) or a proton at each O, or a hydride beside each metal atom, relaxed, undid that and relaxed again, and kept any form that was over 0.04 eV lower with no O–O or metal–metal bond. A wider search can still find lower ones. A sputtered or ALD film isn't made so, and its structure may differ.", "known_errors": "At 30 sites of ten such defects in three compositions, r²SCAN's search was repeated with up to twice the starts and other random shakes. Of their 55 forms, 51 kept their energy within 0.05 eV. The other four differed by 0.3 to 0.5 eV (20 to 35% of r²SCAN's mean gap), two each way, so a search can miss a lower form. In cells four times as large, relaxed again in r²SCAN at the lower cutoff and with no new search, 55 formation energies moved by 0.13 eV, and 39 levels by 0.12 (root mean squares; both about 9% of that gap). Those of charged added O, of two holes and of two trapped electrons moved by up to 0.5. At the same structures, 16 r²SCAN levels differed in VASP by 0.04 eV, and 47 formation energies by 0.08 (root mean squares; 3 and 6% of that gap).", "lab_check": "No energy or level of this defect in an amorphous film was compared with a measurement, so those and their trends with composition are unchecked.", "cell": {"atoms": "In36 Ga24 Zn12 O102", "side_Å": 12.98, "film's_density_g/cm³": 6.15}, "site": "cell 5, site 151, an O that was chosen beside its cell's widest void", "cell's_gap_eV": {"r²SCAN": 1.36, "HSE06": 2.47, "DD-PBE0": 3.33, "HISS": 3.4, "HSE06, relaxed": 2.52}, "charges": [{"charge": "0", "starting_structures": "27", "it_is": "an N₂ molecule", "bonds": ["N–N at 1.100 Å"], "its_anions": [{"atom": "N", "its_metals_(and_how_many_O_each_has)": "none", "Bader_charge_e": -0.03}, {"atom": "N", "its_metals_(and_how_many_O_each_has)": "In at 2.49 Å (5 O)", "Bader_charge_e": -0.1}], "from_the_chosen_site_Å": 2.8, "film's_change": {"furthest_move": "O by 0.62 Å", "move_over_0.5_Å": "2 O", "bonds_broken": "1 In–O, 1 Ga–O and 1 Zn–O", "bonds_made": "1 In–O and 1 Ga–O"}, "atoms_within_3.5_Å_xyz": "N -0.28 -0.47 -0.09; N 0.28 0.47 0.09; In -1.58 1.44 1.43; O 2.57 -0.46 0.67; O 1.21 -1.79 -1.70; O 0.50 1.76 -2.13; O -2.21 1.66 -0.54; Ga 1.98 -2.07 -0.06; O -2.06 -0.76 1.93; O 0.78 -2.68 1.18; O -0.17 0.92 2.90; Zn -1.36 1.35 -2.44; In 1.73 -0.06 2.65; Ga -0.58 -2.22 -2.22; O -2.27 -1.75 -1.43; In 1.49 0.00 -2.84; O -0.60 -0.51 -3.25", "its_own_atoms'_wavenumbers_cm⁻¹": [2317, 296, 275, 269, 214, 99], "formation_energy_eV": {"r²SCAN": 1.5, "HSE06": 1.95, "DD-PBE0": 1.93, "HISS": 1.9, "HSE06, relaxed": 1.95}, "to_add_for_a_free_energy_eV": {"against": "1 bar of N₂"}}], "note_on_the_runs": "A run of rough relaxations has up to four, with the time of all and the steps of the longest.", "run_times": ["rough r²SCAN relaxations of a search, in our DFT code, 9 runs (174 to 176 atoms): 57 to 2,457 s each on 4 vCPUs (AMD EPYC, Intel Xeon).", "relaxations with a learned potential, and not DFT (176 atoms): 10 s on one shared H100.", "r²SCAN relaxation and single point, in our DFT code, 3 runs (174 to 176 atoms): 168 to 273 s each on 8 vCPUs (AMD EPYC).", "single points in HSE06, DD-PBE0, HISS, with the search for lower states, in our DFT code, 2 runs (174 to 176 atoms): 41 to 42 s each on one H100.", "HSE06 relaxation and single point, in our DFT code, 2 runs (174 to 176 atoms): 25 to 33 s each on one H100.", "r²SCAN force constants by finite differences, in our DFT code, 2 runs (174 to 176 atoms): 412 to 424 s each on 8 vCPUs (AMD EPYC, Intel Xeon).", "the molecule N₂ in each method, with its modes, in our DFT code (2 atoms): 489 s on 8 vCPUs (Intel Xeon).", "single points in r²SCAN, HSE06, DD-PBE0, HISS, with the search for lower states, in our DFT code (174 atoms): 139 s on one H100.", "single points in HSE06, with the search for lower states, in our DFT code (174 atoms): 41 s on one H100."]}